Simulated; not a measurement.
{"material": "Pnma YF₃(010) on F-43m InAs(110)", "family": "junctions of semiconductors and insulators", "design": {"substrate": "InAs", "film": "YF3", "fit": 1}, "method": "One abrupt interface between two stoichiometric slabs in vacuum, at 0 K, with the film strained to the substrate. Indices are on the axes of each space group's standard setting. Each crystal was relaxed beforehand in r²SCAN+rVV10 in VASP. The learned potential PET-MAD ranked its faces and endings, and with D3 chose the arrangement, and but for magnetic metals and some other magnets set the film's thinning and inner displacements and each slab's far face, which DFT holds as they are. r²SCAN+rVV10 in our DFT code (PAW, 480 eV, dipole correction) relaxed up to 6 Å on each side of the interface, and the same atoms of each slab alone, for up to three pairs of endings. The values are those of the pair with the highest work of separation less the cost of its two cuts, which is the potential's less what the bare slabs gain in DFT. Band edges are those of the unstrained bulk crystals in HSE06, plus any spin–orbit shift from r²SCAN in VASP, lined up by the atoms' potentials in each slab's middle, and followed to the interface along any field there.", "check_against_measurements": {"summary": "The valence offsets were compared with published measurements on 103 pairs, whatever face was measured, and the conduction offsets on 40, many of them derived from measured gaps. They were 0.91 and 0.93 eV off (root mean square). Half of the valence offsets were within 0.38 eV, but 19 missed by over 1 eV, and the worst by 3.9 eV. Sorted afterwards, those with a face that is said to be made neutral by a partly filled plane, or with a warning of a field, did no better than predicting no change, and those with a gap of over 6 eV were about 1.2 eV off. The work and the dipole are unchecked. About a fifth of the library was added after this comparison: most of its magnets, ordered alloys and semimetals, every crystal of over 24 atoms, and those with Pr, Nd or a noble gas.", "properties": {"valence offset": {"bar": "missed, with a mean error in a change of 0.92 eV, against a bar of 0.35 and 1.76 for predicting no change", "least_change_taken_as_resolved": "0.95 eV"}, "conduction offset": {"bar": "missed, with a mean error in a change of 0.70 eV, against a bar of 0.35 and 1.42 for predicting no change", "least_change_taken_as_resolved": "0.95 eV"}}}, "known_limit": "Our DFT code often warns that a k-mesh, which is shifted off Γ, lacks the crystal's symmetry. For 107 bulk crystals with that warning, the HSE06 gaps were within 0.1 eV of VASP's. Its effect on the slabs is untested.", "warnings": ["Nothing tests how far the two crystals would react in time, or whether this interface could be grown. Other faces, endings or oxygen contents can give very different values."], "caution": "Some of these results are doubtful; see the notes after them.", "substrate": {"formula": "InAs", "space_group": "F-43m", "lattice_lengths_A": [6.088, 6.088, 6.088], "face": "(110)", "cells_in_the_ending": 1, "outer_planes_before_relaxing": "InAs, InAs at 2.2 Å", "on_the_relaxed_bare_face": "each element's outermost atom lies at a depth of 0.0 Å for As and 0.7 Å for In", "hse06_gap_eV": 0.29, "r2scan_rvv10_gap_without_spin_orbit_coupling_eV": 0.12, "spin_orbit_coupling_included": true, "bare_ionisation_energy_eV": 5.13, "bare_electron_affinity_eV": 4.84}, "film": {"formula": "YF3", "space_group": "Pnma", "lattice_lengths_A": [6.37, 6.835, 4.34], "face": "(010)", "cells_in_the_ending": 1, "outer_planes_before_relaxing": "F₂, Y₂F₂ at 1.3 Å, F₂ at 2.6 Å", "on_the_relaxed_bare_face": "each element's outermost atom lies at a depth of 0.0 Å for F and 1.3 Å for Y", "note": "The lattice lengths are the unstrained crystal's, and the bare levels the strained film's.", "hse06_gap_eV": 10.31, "r2scan_rvv10_gap_without_spin_orbit_coupling_eV": 8.72, "spin_orbit_coupling_included": true, "bare_ionisation_energy_eV": 10.95, "bare_electron_affinity_eV": 0.64}, "fit": "1 cell of YF₃(010) on 1 of InAs(110), with [001] along [1-10], in 26.2 Å² and 70 atoms; the film is strained by −0.8% and −4.4% in the plane and +2.3% along its normal", "values": {"valence_offset_eV": -5.89, "conduction_offset_eV": 4.13, "work_of_separation_J_per_m2": 0.37, "shortest_distance_across_A": 2.52, "interface_dipole_eV": -0.07, "alignment": "straddling (type I), with the lower conduction edge in InAs and the higher valence edge in InAs"}, "standard_errors": {}, "definitions": {"valence_offset_eV": "The film's valence edge less the substrate's.", "conduction_offset_eV": "The film's conduction edge less the substrate's.", "work_of_separation_J_per_m2": "The energy to part the interface into two relaxed slabs, with the film still strained.", "shortest_distance_across_A": "The shortest distance between an atom of the substrate and one of the film.", "interface_dipole_eV": "How far joining raises the film's levels against the substrate's, from where a common vacuum level puts them."}, "search": ["the learned potential PET-MAD, with D3's dispersion, relaxed 32 placings, and has a work of separation of 0.40 J/m² for this one", "InAs ends, before relaxing and in one cell of its face, in InAs, InAs at 2.2 Å", "YF₃ ends, before relaxing and in one cell of its face, in F₂, Y₂F₂ at 1.3 Å, F₂ at 2.6 Å"], "other_endings": [], "bonding": "shortest distance across 2.52 Å (F–In, the film's atom first); contacts within 1.17 times their covalent radii and 0.7 Å of both atoms' shortest: Y–As 3.8 per nm² at 3.27 Å", "structure": {"cell_A": [[4.305, 0.0, 0.0], [0.0, 6.088, 0.0], [0.0, 0.0, 57.6]], "symbols": "In As In As In As In As In As In As In As In As In As In As In As F F Y Y F F F F F F Y Y F F F F F F Y Y F F F F F F Y Y F F F F F F Y Y F F F F F F Y Y F F F F", "substrate_atoms": 22, "positions_from_the_learned_potential_A": [[0.0, 0.43, 7.59], [2.16, 1.72, 6.86], [2.16, 3.03, 9.17], [0.01, 4.55, 9.29], [0.0, 0.02, 11.44], [2.16, 1.55, 11.38], [2.15, 3.04, 13.56], [0.0, 4.57, 13.56], [4.3, 6.09, 15.71], [2.15, 1.52, 15.71], [2.15, 3.04, 17.87], [4.3, 4.57, 17.87], [0.0, 0.0, 20.02], [2.15, 1.52, 20.02], [2.15, 3.04, 22.17], [0.0, 4.57, 22.17], [4.3, 0.02, 24.3], [2.15, 1.55, 24.33], [2.15, 3.05, 26.52], [4.3, 4.55, 26.43], [4.26, 0.34, 28.21], [2.13, 1.68, 28.74], [1.33, 4.75, 50.74], [2.35, 1.71, 50.74], [2.6, 6.04, 49.44], [1.08, 3.0, 49.44], [3.34, 3.89, 49.49], [0.34, 0.85, 49.49], [2.37, 1.75, 48.1], [1.32, 4.8, 48.1], [3.45, 5.8, 47.25], [0.23, 2.75, 47.25], [3.17, 1.52, 45.93], [0.51, 4.56, 45.93], [2.55, 3.66, 45.92], [1.13, 0.62, 45.92], [0.24, 2.75, 44.61], [3.44, 5.79, 44.61], [1.29, 4.79, 43.73], [2.4, 1.75, 43.73], [2.67, 6.02, 42.42], [1.02, 2.98, 42.42], [3.29, 3.88, 42.42], [0.4, 0.83, 42.42], [2.4, 1.75, 41.11], [1.29, 4.79, 41.12], [3.44, 5.79, 40.24], [0.24, 2.75, 40.24], [3.17, 1.52, 38.93], [0.52, 4.57, 38.93], [2.55, 3.66, 38.93], [1.14, 0.62, 38.93], [0.24, 2.75, 37.62], [3.44, 5.79, 37.62], [1.29, 4.79, 36.74], [2.4, 1.75, 36.74], [2.67, 6.03, 35.43], [1.01, 2.97, 35.45], [3.28, 3.88, 35.41], [0.4, 0.82, 35.43], [2.37, 1.74, 34.1], [1.28, 4.79, 34.13], [3.44, 5.82, 33.19], [0.2, 2.7, 33.26], [3.2, 1.52, 31.83], [0.48, 4.53, 32.01], [2.51, 3.68, 31.91], [1.2, 0.59, 31.85], [0.21, 2.85, 30.66], [3.66, 5.74, 30.49]], "relaxed_positions_A": [[0.0, 0.43, 7.59], [2.16, 1.72, 6.86], [2.16, 3.03, 9.17], [0.01, 4.55, 9.29], [0.0, 0.02, 11.44], [2.16, 1.55, 11.38], [2.15, 3.04, 13.56], [0.0, 4.57, 13.56], [4.3, 6.09, 15.71], [2.15, 1.52, 15.71], [2.15, 3.04, 17.87], [4.3, 4.57, 17.87], [0.0, 0.0, 20.02], [2.15, 1.52, 20.02], [2.15, 3.04, 22.17], [0.0, 4.57, 22.17], [4.3, 0.02, 24.3], [2.15, 1.54, 24.34], [2.15, 3.04, 26.53], [4.3, 4.54, 26.43], [4.27, 0.35, 28.21], [2.14, 1.69, 28.77], [1.34, 4.75, 50.75], [2.36, 1.71, 50.75], [2.61, 6.04, 49.45], [1.08, 3.0, 49.45], [3.35, 3.89, 49.49], [0.35, 0.85, 49.49], [2.37, 1.75, 48.11], [1.32, 4.8, 48.11], [3.46, 5.8, 47.25], [0.24, 2.75, 47.25], [3.18, 1.52, 45.94], [0.52, 4.56, 45.94], [2.56, 3.67, 45.93], [1.14, 0.62, 45.93], [0.25, 2.75, 44.62], [3.45, 5.79, 44.62], [1.29, 4.8, 43.74], [2.4, 1.75, 43.74], [2.67, 6.02, 42.43], [1.02, 2.98, 42.43], [3.29, 3.88, 42.43], [0.4, 0.84, 42.43], [2.4, 1.75, 41.12], [1.29, 4.79, 41.12], [3.45, 5.79, 40.24], [0.25, 2.75, 40.24], [3.18, 1.52, 38.94], [0.52, 4.57, 38.94], [2.56, 3.66, 38.94], [1.14, 0.62, 38.93], [0.25, 2.75, 37.63], [3.45, 5.79, 37.63], [1.29, 4.8, 36.75], [2.4, 1.75, 36.75], [2.66, 6.03, 35.44], [1.02, 2.97, 35.45], [3.29, 3.89, 35.43], [0.4, 0.83, 35.45], [2.37, 1.75, 34.12], [1.28, 4.8, 34.15], [3.44, 5.82, 33.23], [0.2, 2.71, 33.28], [3.21, 1.52, 31.85], [0.48, 4.53, 32.02], [2.52, 3.68, 31.95], [1.2, 0.59, 31.89], [0.22, 2.85, 30.69], [3.64, 5.74, 30.55]], "largest_force_eV_per_A": 0.007}, "notes_on_the_results": {"warnings": ["r²SCAN all but closes InAs's gap, so its edges are less sure.", "In the slab of YF₃, the elements' potentials have shifted from the bulk's by amounts that differ by 0.34 eV, and their mean places its edges."]}, "run_times": ["structure search with the learned potential PET-MAD and D3 (70 atoms): 184 s on 16 vCPUs (AMD EPYC).", "r²SCAN+rVV10 potentials and edges of a bulk crystal in our DFT code, 2 runs (2 to 16 atoms): 4 to 5 s each on 16 vCPUs (AMD EPYC).", "HSE06 band edges of a bulk crystal in our DFT code, 2 runs (2 to 16 atoms): 6 to 9 s each on 16 vCPUs (AMD EPYC, Intel Xeon).", "r²SCAN+rVV10 relaxation of a slab in our DFT code, 3 runs (22 to 70 atoms): 42 to 142 s each on 16 vCPUs (AMD EPYC, Intel Xeon).", "r²SCAN+rVV10 single point of a slab in our DFT code, 3 runs (22 to 70 atoms): 12 to 101 s each on 16 vCPUs (AMD EPYC, Intel Xeon)."]}